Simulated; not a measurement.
{"material": "R-3m BaTiF₆(10-10) on P6₃mc CdSe(11-20)", "family": "junctions of semiconductors and insulators", "design": {"substrate": "CdSe", "film": "BaTiF6", "fit": 1}, "method": "One abrupt interface between two stoichiometric slabs in vacuum, at 0 K, with the film strained to the substrate. Indices are on the axes of each space group's standard setting. Each crystal was relaxed beforehand in r²SCAN+rVV10 in VASP. The learned potential PET-MAD ranked its faces and endings, and with D3 chose the arrangement, and but for magnetic metals and some other magnets set the film's thinning and inner displacements and each slab's far face, which DFT holds as they are. r²SCAN+rVV10 in our DFT code (PAW, 480 eV, dipole correction) relaxed up to 6 Å on each side of the interface, and the same atoms of each slab alone, for up to three pairs of endings. The values are those of the pair with the highest work of separation less the cost of its two cuts, which is the potential's less what the bare slabs gain in DFT. Band edges are those of the unstrained bulk crystals in HSE06, plus any spin–orbit shift from r²SCAN in VASP, lined up by the atoms' potentials in each slab's middle, and followed to the interface along any field there.", "check_against_measurements": {"summary": "The valence offsets were compared with published measurements on 103 pairs, whatever face was measured, and the conduction offsets on 40, many of them derived from measured gaps. They were 0.91 and 0.93 eV off (root mean square). Half of the valence offsets were within 0.38 eV, but 19 missed by over 1 eV, and the worst by 3.9 eV. Sorted afterwards, those with a face that is said to be made neutral by a partly filled plane, or with a warning of a field, did no better than predicting no change, and those with a gap of over 6 eV were about 1.2 eV off. The work and the dipole are unchecked. About a fifth of the library was added after this comparison: most of its magnets, ordered alloys and semimetals, every crystal of over 24 atoms, and those with Pr, Nd or a noble gas.", "properties": {"valence offset": {"bar": "missed, with a mean error in a change of 0.92 eV, against a bar of 0.35 and 1.76 for predicting no change", "least_change_taken_as_resolved": "0.95 eV"}, "conduction offset": {"bar": "missed, with a mean error in a change of 0.70 eV, against a bar of 0.35 and 1.42 for predicting no change", "least_change_taken_as_resolved": "0.95 eV"}}}, "warnings": ["Nothing tests how far the two crystals would react in time, or whether this interface could be grown. Other faces, endings or oxygen contents can give very different values."], "caution": "Some of these results are doubtful; see the notes after them.", "substrate": {"formula": "CdSe", "space_group": "P6_3mc", "lattice_lengths_A": [4.328, 4.328, 7.049], "face": "(11-20)", "cells_in_the_ending": 1, "outer_planes_before_relaxing": "Cd₂Se₂, Cd₂Se₂ at 2.2 Å", "on_the_relaxed_bare_face": "each element's outermost atom lies at a depth of 0.0 Å for Se and 0.7 Å for Cd", "hse06_gap_eV": 1.46, "r2scan_rvv10_gap_without_spin_orbit_coupling_eV": 1.08, "spin_orbit_coupling_included": true, "bare_ionisation_energy_eV": 6.15, "bare_electron_affinity_eV": 4.69}, "film": {"formula": "BaTiF6", "space_group": "R-3m", "lattice_lengths_A": [7.346, 7.346, 7.177], "face": "(10-10)", "cells_in_the_ending": 1, "outer_planes_before_relaxing": "F, F₂ at 0.7 Å, BaTi at 1.5 Å, F₃ at 2.2 Å (the cut goes through a plane of F₃, and leaves it partly filled, with F)", "on_the_relaxed_bare_face": "each element's outermost atom lies at a depth of 0.0 Å for F, 1.3 Å for Ti and 1.6 Å for Ba", "note": "The lattice lengths are the unstrained crystal's, and the bare levels the strained film's.", "hse06_gap_eV": 6.64, "r2scan_rvv10_gap_without_spin_orbit_coupling_eV": 4.98, "spin_orbit_coupling_included": true, "bare_ionisation_energy_eV": 10.62, "bare_electron_affinity_eV": 3.98}, "fit": "1 cell of BaTiF₆(10-10) on 1 of CdSe(11-20), with [0001] along [0001], in 52.8 Å² and 116 atoms; the film is strained by +2.1% and −1.8% in the plane and +0.1% along its normal", "values": {"valence_offset_eV": -4.8, "conduction_offset_eV": 0.38, "work_of_separation_J_per_m2": 0.31, "shortest_distance_across_A": 2.43, "interface_dipole_eV": -0.33, "alignment": "straddling (type I), with the lower conduction edge in CdSe and the higher valence edge in CdSe"}, "standard_errors": {}, "definitions": {"valence_offset_eV": "The film's valence edge less the substrate's.", "conduction_offset_eV": "The film's conduction edge less the substrate's.", "work_of_separation_J_per_m2": "The energy to part the interface into two relaxed slabs, with the film still strained.", "shortest_distance_across_A": "The shortest distance between an atom of the substrate and one of the film.", "interface_dipole_eV": "How far joining raises the film's levels against the substrate's, from where a common vacuum level puts them."}, "search": ["the learned potential PET-MAD, with D3's dispersion, relaxed 32 placings, and has a work of separation of 0.36 J/m² for this one", "CdSe ends, before relaxing and in one cell of its face, in Cd₂Se₂, Cd₂Se₂ at 2.2 Å", "BaTiF₆ ends, before relaxing and in one cell of its face, in F, F₂ at 0.7 Å, BaTi at 1.5 Å, F₃ at 2.2 Å (the cut goes through a plane of F₃, and leaves it partly filled, with F)"], "other_endings": [], "bonding": "shortest distance across 2.43 Å (F–Cd, the film's atom first); contacts within 1.17 times their covalent radii and 0.7 Å of both atoms' shortest: Ba–Se 1.9 per nm² at 3.32 Å", "structure": {"cell_A": [[7.049, 0.0, 0.0], [0.0, 7.497, 0.0], [0.0, 0.0, 57.6]], "symbols": "Cd Cd Se Se Cd Cd Se Se Cd Cd Se Se Cd Cd Se Se Cd Cd Se Se Cd Cd Se Se Cd Cd Se Se Cd Cd Se Se Cd Cd Se Se Cd Cd Se Se Cd Cd Se Se F F F Ba Ti F F F F F F Ba Ti F F F F F F Ba Ti F F F F F F Ba Ti F F F F F F Ba Ti F F F F F F Ba Ti F F F F F F Ba Ti F F F F F F Ba Ti F F F F F F Ba Ti F F F", "substrate_atoms": 44, "positions_from_the_learned_potential_A": [[6.67, 4.56, 7.99], [3.14, 2.93, 8.0], [4.26, 5.13, 7.3], [0.74, 2.36, 7.3], [7.03, 1.24, 9.54], [3.5, 6.25, 9.54], [4.35, 1.27, 9.63], [0.82, 6.22, 9.63], [7.02, 4.98, 11.82], [3.49, 2.51, 11.81], [4.36, 5.01, 11.75], [0.84, 2.48, 11.75], [7.05, 1.25, 13.93], [3.52, 6.25, 13.93], [4.39, 1.25, 13.93], [0.87, 6.25, 13.93], [7.05, 5.0, 16.1], [3.52, 2.5, 16.1], [4.39, 5.0, 16.1], [0.87, 2.5, 16.1], [7.05, 1.25, 18.26], [3.52, 6.25, 18.26], [4.39, 1.25, 18.26], [0.87, 6.25, 18.26], [7.05, 5.0, 20.43], [3.52, 2.5, 20.43], [4.39, 5.0, 20.43], [0.87, 2.5, 20.43], [7.05, 1.25, 22.59], [3.52, 6.25, 22.59], [4.39, 1.25, 22.59], [0.87, 6.25, 22.59], [7.02, 5.02, 24.76], [3.52, 2.55, 24.72], [4.36, 5.06, 24.81], [0.87, 2.54, 24.71], [0.01, 1.28, 26.88], [3.52, 6.23, 27.11], [4.41, 1.23, 26.82], [0.85, 6.27, 26.92], [6.66, 4.73, 28.68], [3.42, 2.83, 28.62], [4.25, 5.14, 29.36], [0.87, 2.52, 28.99], [3.63, 1.11, 50.3], [1.18, 7.37, 49.64], [1.19, 2.36, 49.64], [5.9, 1.11, 48.68], [2.36, 1.11, 48.97], [1.26, 4.86, 48.17], [3.47, 2.45, 48.15], [3.46, 7.26, 48.15], [5.97, 3.58, 47.61], [5.97, 6.14, 47.6], [1.31, 1.11, 47.37], [3.55, 4.86, 46.73], [0.06, 4.86, 46.8], [5.86, 1.11, 46.08], [1.1, 6.17, 45.97], [1.1, 3.55, 45.97], [3.62, 7.31, 45.34], [3.62, 2.41, 45.33], [5.92, 4.86, 45.33], [1.21, 1.11, 44.65], [4.72, 1.11, 44.57], [3.5, 4.86, 43.98], [5.86, 2.38, 43.84], [5.86, 7.33, 43.84], [1.24, 3.58, 43.22], [1.24, 6.14, 43.22], [3.6, 1.11, 43.09], [5.9, 4.86, 42.47], [2.37, 4.86, 42.47], [1.15, 1.11, 41.85], [3.51, 6.13, 41.72], [3.51, 3.58, 41.72], [5.94, 7.33, 41.1], [5.94, 2.39, 41.1], [1.25, 4.86, 40.96], [3.55, 1.11, 40.35], [0.02, 1.11, 40.35], [5.85, 4.86, 39.73], [1.16, 2.38, 39.6], [1.16, 7.33, 39.6], [3.59, 3.58, 38.98], [3.59, 6.14, 38.98], [5.95, 1.11, 38.84], [1.2, 4.86, 38.23], [4.72, 4.86, 38.23], [3.5, 1.11, 37.61], [5.86, 6.13, 37.48], [5.86, 3.58, 37.48], [1.24, 7.33, 36.86], [1.24, 2.39, 36.85], [3.6, 4.86, 36.72], [5.89, 1.1, 36.14], [2.37, 1.11, 36.13], [1.17, 4.82, 35.34], [3.48, 2.41, 35.37], [3.45, 7.32, 35.32], [6.0, 3.49, 34.62], [5.97, 6.11, 34.78], [1.22, 1.14, 34.64], [3.54, 4.83, 33.97], [7.02, 4.86, 33.89], [5.75, 0.96, 33.37], [1.11, 6.17, 33.11], [1.12, 3.63, 33.01], [3.6, 7.19, 32.4], [3.56, 2.33, 32.59], [5.82, 4.96, 32.51], [1.18, 1.14, 32.04], [4.75, 1.07, 31.8], [5.8, 2.46, 31.27], [5.98, 7.46, 30.98], [3.6, 1.17, 30.3]], "relaxed_positions_A": [[6.67, 4.56, 7.99], [3.14, 2.93, 8.0], [4.26, 5.13, 7.3], [0.74, 2.36, 7.3], [7.03, 1.24, 9.54], [3.5, 6.25, 9.54], [4.35, 1.27, 9.63], [0.82, 6.22, 9.63], [7.02, 4.98, 11.82], [3.49, 2.51, 11.81], [4.36, 5.01, 11.75], [0.84, 2.48, 11.75], [7.05, 1.25, 13.93], [3.52, 6.25, 13.93], [4.39, 1.25, 13.93], [0.87, 6.25, 13.93], [7.05, 5.0, 16.1], [3.52, 2.5, 16.1], [4.39, 5.0, 16.1], [0.87, 2.5, 16.1], [7.05, 1.25, 18.26], [3.52, 6.25, 18.26], [4.39, 1.25, 18.26], [0.87, 6.25, 18.26], [7.05, 5.0, 20.43], [3.52, 2.5, 20.43], [4.39, 5.0, 20.43], [0.87, 2.5, 20.43], [7.05, 1.25, 22.59], [3.52, 6.25, 22.59], [4.39, 1.25, 22.59], [0.87, 6.25, 22.59], [7.01, 5.03, 24.75], [3.51, 2.54, 24.7], [4.36, 5.05, 24.82], [0.86, 2.53, 24.72], [-0.02, 1.26, 26.87], [3.49, 6.23, 27.07], [4.38, 1.23, 26.82], [0.82, 6.25, 26.94], [6.62, 4.72, 28.68], [3.37, 2.85, 28.57], [4.2, 5.15, 29.35], [0.83, 2.51, 29.0], [3.64, 1.1, 50.28], [1.19, 7.36, 49.62], [1.2, 2.35, 49.62], [5.91, 1.11, 48.66], [2.37, 1.1, 48.95], [1.27, 4.86, 48.15], [3.48, 2.44, 48.13], [3.47, 7.26, 48.13], [5.98, 3.58, 47.59], [5.98, 6.13, 47.59], [1.32, 1.1, 47.35], [3.56, 4.85, 46.71], [0.07, 4.85, 46.78], [5.87, 1.1, 46.06], [1.11, 6.16, 45.95], [1.11, 3.54, 45.96], [3.63, 7.3, 45.32], [3.63, 2.4, 45.31], [5.93, 4.85, 45.31], [1.22, 1.1, 44.64], [4.73, 1.1, 44.55], [3.51, 4.85, 43.96], [5.87, 2.38, 43.82], [5.87, 7.32, 43.83], [1.25, 3.57, 43.21], [1.25, 6.13, 43.2], [3.61, 1.1, 43.07], [5.91, 4.85, 42.45], [2.38, 4.85, 42.45], [1.16, 1.1, 41.84], [3.52, 6.13, 41.7], [3.52, 3.57, 41.7], [5.95, 7.32, 41.08], [5.95, 2.38, 41.08], [1.26, 4.85, 40.95], [3.56, 1.1, 40.33], [0.03, 1.1, 40.33], [5.86, 4.85, 39.72], [1.17, 2.38, 39.58], [1.17, 7.32, 39.58], [3.6, 3.57, 38.96], [3.6, 6.13, 38.96], [5.96, 1.1, 38.83], [1.21, 4.85, 38.21], [4.73, 4.85, 38.21], [3.51, 1.1, 37.59], [5.87, 6.13, 37.46], [5.87, 3.57, 37.46], [1.25, 7.32, 36.84], [1.25, 2.38, 36.84], [3.61, 4.85, 36.7], [5.9, 1.09, 36.08], [2.39, 1.11, 36.11], [1.18, 4.82, 35.37], [3.5, 2.41, 35.38], [3.48, 7.3, 35.32], [6.0, 3.49, 34.62], [5.99, 6.1, 34.79], [1.24, 1.13, 34.61], [3.55, 4.83, 33.96], [7.04, 4.85, 33.89], [5.79, 0.93, 33.4], [1.13, 6.16, 33.13], [1.13, 3.6, 33.05], [3.62, 7.2, 32.45], [3.58, 2.34, 32.64], [5.84, 4.98, 32.51], [1.22, 1.12, 32.0], [4.77, 1.08, 31.83], [5.84, 2.48, 31.36], [5.99, 7.47, 31.0], [3.62, 1.2, 30.35]], "largest_force_eV_per_A": 0.058}, "notes_on_the_results": {"warnings": ["BaTiF₆'s bare levels, and so the dipole, are those of its partly filled plane, and may be far from a real surface's. So may the line-up, where the crystals hardly bond."]}, "run_times": ["structure search with the learned potential PET-MAD and D3 (116 atoms): 266 s on 16 vCPUs (AMD EPYC).", "r²SCAN+rVV10 potentials and edges of a bulk crystal in our DFT code, 2 runs (4 to 8 atoms): 5 to 6 s each on 16 vCPUs (AMD EPYC).", "HSE06 band edges of a bulk crystal in our DFT code, 2 runs (4 to 8 atoms): 7 to 26 s each on 16 vCPUs (AMD EPYC, Intel Xeon).", "r²SCAN+rVV10 relaxation of a slab in our DFT code, 3 runs (44 to 116 atoms): 33 to 236 s each on 16 vCPUs (AMD EPYC).", "r²SCAN+rVV10 single point of a slab in our DFT code, 3 runs (44 to 116 atoms): 40 to 241 s each on 16 vCPUs (AMD EPYC, Intel Xeon)."]}